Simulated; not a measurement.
{"formula": "FrSeO2Cl", "space_group": "P2_1/m", "property": "orbital make-up of the electronic states", "method": {"name": "r²SCAN+rVV10, with Löwdin's projections of the states", "program": "our DFT code", "known_error": "In our tests on 61 crystals, our DFT code and VASP agreed within 0.05 eV on a centre and 1 point on a share nine times in ten, but another choice of orbitals often changes a share by 10 to 60% of itself, and typically moves a centre by 0.1 eV, or by 0.3 for an early metal's d and 0.7 for a metal's p."}, "notes": ["Our DFT code projects the states on free atoms' orbitals, made orthogonal by Löwdin's method, and our own script averages over energy, so counts and shares are approximate.", "A shell's centre is the mean energy of the middle 80% of its filled states, over all its element's atoms, and its marks are the means around their 10% and 90% points. Its count includes its share of the bonds, so a formally empty shell has one too.", "What a shell has below the lowest energy that is counted, as in the 2s bands of N, O and F, is left out, so its count can be short.", "Energies are from the valence-band top, and states are counted down to −12 eV. A shell may have gaps between its marks, so its centre is a mean and needn't be a level. Weight in a distant band can pull a mark far out, and the centre too.", "The shares of the highest filled and the lowest empty state are means over any states that are degenerate with them. Those within 0.3 eV can differ, since a flatter band nearby can outweigh that state.", "The rest of the states lies in shells that aren't named, such as most elements' outer s, or in no orbital, as between the atoms. Most metals' empty p shells aren't projected on, so their neighbours' counts and shares take in part of that weight.", "These states are calculated without spin–orbit coupling, which would split Se 4p.", "The remaining notes are on the crystal's structure and ground state.", "Nearly all the compounds of Fr from which the hull is built are copies of like elements' compounds, so a missing competing phase is likelier than usual.", "The gap in r²SCAN+rVV10 is typically 20 to 30% too narrow, by our tests."], "structure": {"cell": {"a": 5.285, "b": 6.271, "c": 8.009, "beta": 96.09}, "sites": [["Fr", "2e", 0.2264, 0.25, 0.3151], ["Se", "2e", 0.2906, 0.25, 0.8122], ["Cl", "2e", 0.7661, 0.25, 0.9135], ["O", "4f", 0.2741, 0.0403, 0.6899]], "relaxed_in": "r²SCAN+rVV10", "starting_structure": "a guess, made by putting other elements into another crystal's structure, with its cell estimated from like compounds, by learned potentials and a fit to DFT's volumes"}, "values": {"filled_shells": {"Se 4p": {"electrons_per_atom": 2.3, "centre_eV": -4.51, "lower_mark_eV": -6.4, "upper_mark_eV": -2.5}, "Cl 3p": {"electrons_per_atom": 5.5, "centre_eV": -1.51, "lower_mark_eV": -3.7, "upper_mark_eV": -0.7}, "O 2p": {"electrons_per_atom": 4.8, "centre_eV": -2.31, "lower_mark_eV": -5.4, "upper_mark_eV": -0.7}}, "shares_within_0.3_eV_of_the_valence_band_top_percent": {"O 2p": 40, "Cl 3p": 36, "Se 4p": 10, "the rest": 14}, "shares_within_0.3_eV_of_the_conduction_band_bottom_percent": {"Se 4p": 50, "O 2p": 34, "Cl 3p": 8, "the rest": 8}, "shares_of_the_highest_filled_state_percent": {"Cl 3p": 39, "O 2p": 37, "Se 4p": 10, "the rest": 14}, "shares_of_the_lowest_empty_state_percent": {"Se 4p": 52, "O 2p": 34, "Cl 3p": 6, "the rest": 8}}, "ground_state": {"method": "r²SCAN+rVV10", "program": "our DFT code", "energy_above_hull_meV_per_atom": 20, "magnetic_order": "none"}, "run_times": {"this_property": ["Our DFT code, r²SCAN+rVV10 single point with density of states (10 atoms, 80 k-points, 693-point k-mesh for the density of states): 19 s on 16 vCPUs (AMD EPYC)."]}}